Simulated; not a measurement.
{"material": "Im-3m W(110) on P4/nmm SnO(001)", "family": "metals on semiconductors and insulators", "design": {"substrate": "SnO", "film": "W", "fit": 1}, "method": "One abrupt interface between two stoichiometric slabs in vacuum, at 0 K, with the film strained to the substrate. Indices are on the axes of each space group's standard setting. Each crystal was relaxed beforehand in r²SCAN+rVV10 in VASP. The learned potential PET-MAD ranked its faces and endings, and with D3 chose the arrangement, and but for magnetic metals and some other magnets set the film's thinning and inner displacements and each slab's far face, which DFT holds as they are. r²SCAN+rVV10 in our DFT code (PAW, 480 eV, dipole correction) relaxed up to 6 Å on each side of the interface, and the same atoms of each slab alone, for up to three pairs of endings. The values are those of the pair with the highest work of separation less the cost of its two cuts, which is the potential's less what the bare slabs gain in DFT. Band edges are those of the unstrained bulk crystals in HSE06, plus any spin–orbit shift from r²SCAN in VASP, lined up by the atoms' potentials in each slab's middle, and followed to the interface along any field there.", "check_against_measurements": {"summary": "The barriers were compared with published measurements on 249 pairs, whatever face was measured and with a pair's two barriers related by its measured gap, and were 0.45 eV off for electrons and 0.53 for holes (root mean square), with the largest misses on wide gaps. Their differences between two substrates under one metal beat predicting none, though for electrons only narrowly without the gaps of over 5 eV, but those between two metals on one substrate didn't: they were 0.44 eV off against 0.38, though 70% of those measured at 0.2 eV or more had the right sign. The works were compared with those of 62 pairs, mostly from liquid drops on ceramics or glass and then raised by 28% (the median by which the solid metals' calculated surface energies exceed their liquids' measured surface tensions), and were 0.76 J/m² too high on average, most of all on nitrides, SiC and diamond, and their differences were worse than predicting none (1.04 against 0.54 J/m²). The dipole is unchecked. Where two metals' barriers were calculated to differ by 0.65 eV or more, the measured difference was typically a third of that, so a ranking of metals is the calculation's, and may not hold in real contacts. The 25 electron barriers that were calculated at 0.6 eV or less, with 1.5 eV or more for holes, were 0.5 eV too low on average. About a fifth of the library was added after this comparison: most of its magnets, ordered alloys and semimetals, every crystal of over 24 atoms, and those with Pr, Nd or a noble gas. Eleven electron barriers with those metals, seven of them Cr's, were then 0.77 eV off, or 0.43 without Cr on BN, which was 2.2 eV too low. Three more were stopped unfinished.", "properties": {"electron barrier": {"bar": "missed, with an error in a change of substrate of 0.63 eV, against a bar of 0.40 and 1.31 for predicting no change", "least_change_taken_as_resolved": "0.65 eV"}, "hole barrier": {"bar": "missed, with an error in a change of substrate of 0.80 eV, against a bar of 0.40 and 1.71 for predicting no change", "least_change_taken_as_resolved": "0.8 eV"}}, "failed": {"a barrier's change between two metals on one substrate": "an error of 0.44 eV, against a bar of 0.40 and 0.38 for predicting no change", "work of separation": "an error in a change of 1.04 J/m², against a bar of 0.45 and 0.54 for predicting no change"}}, "warnings": ["Nothing tests how far the two crystals would react in time, or whether this interface could be grown. Other faces, endings or oxygen contents can give very different values."], "caution": "Some of these results are doubtful; see the notes after them.", "substrate": {"formula": "SnO", "space_group": "P4/nmm", "lattice_lengths_A": [3.797, 3.797, 4.771], "face": "(001)", "cells_in_the_ending": 1, "outer_planes_before_relaxing": "Sn, O₂ at 1.2 Å, Sn at 2.3 Å", "on_the_relaxed_bare_face": "each element's outermost atom lies at a depth of 0.0 Å for Sn and 1.2 Å for O", "hse06_gap_eV": 0.24, "r2scan_rvv10_gap_without_spin_orbit_coupling_eV": -0.01, "spin_orbit_coupling_included": true, "bare_ionisation_energy_eV": 4.37, "bare_electron_affinity_eV": 4.13}, "film": {"formula": "W", "space_group": "Im-3m", "lattice_lengths_A": [3.159, 3.159, 3.159], "face": "(110)", "cells_in_the_ending": 1, "outer_planes_before_relaxing": "W, W at 2.2 Å", "note": "The lattice lengths are the unstrained crystal's, and the bare levels the strained film's.", "bare_work_function_eV": 4.95}, "fit": "6 cells of W(110) on 3 of SnO(001), with [1-1-1] along [110], in 43.3 Å² and 96 atoms; the film is strained by +4.1% and −1.8% in the plane and −0.7% along its normal", "values": {"electron_barrier_eV": 0.0, "hole_barrier_eV": 0.24, "work_of_separation_J_per_m2": 1.62, "shortest_distance_across_A": 2.82, "interface_dipole_eV": 0.82}, "standard_errors": {"electron_barrier_eV": 0.2, "hole_barrier_eV": 0.2, "interface_dipole_eV": 0.2}, "definitions": {"electron_barrier_eV": "The substrate's conduction edge less the Fermi level.", "hole_barrier_eV": "The Fermi level less the substrate's valence edge.", "work_of_separation_J_per_m2": "The energy to part the interface into two relaxed slabs, with the film still strained.", "shortest_distance_across_A": "The shortest distance between an atom of the substrate and one of the film.", "interface_dipole_eV": "How far joining raises the film's levels against the substrate's, from where a common vacuum level puts them.", "standard_errors": "Rough allowances for tied endings, a field in a slab, charge in r²SCAN's bands or a semimetal's gap on the k-mesh. They aren't statistical, and leave out the method's own error."}, "search": ["the learned potential PET-MAD, with D3's dispersion, relaxed 32 placings, and has a work of separation of 1.70 J/m² for this one", "SnO ends, before relaxing and in one cell of its face, in Sn, O₂ at 1.2 Å, Sn at 2.3 Å"], "other_endings": [], "bonding": "shortest distance across 2.82 Å (W–Sn, the film's atom first); contacts within 1.17 times their covalent radii and 0.7 Å of both atoms' shortest: W–Sn 23.1 per nm² at 2.82–3.50 Å", "structure": {"cell_A": [[3.797, 3.797, 0.0], [-7.594, 3.797, 0.0], [0.0, 0.0, 48.0]], "symbols": "Sn O O Sn Sn O O Sn Sn O O Sn Sn O O Sn Sn O O Sn Sn O O Sn Sn O O Sn Sn O O Sn Sn O O Sn Sn O O Sn Sn O O Sn Sn O O Sn Sn O O Sn Sn O O Sn Sn O O Sn W W W W W W W W W W W W W W W W W W W W W W W W W W W W W W W W W W W W", "substrate_atoms": 60, "positions_from_the_learned_potential_A": [[-3.8, 5.7, 6.54], [-3.8, 3.8, 7.7], [-1.9, 5.7, 7.7], [-1.9, 3.8, 8.85], [-3.8, 5.7, 11.45], [-3.8, 3.8, 12.6], [-1.9, 5.7, 12.6], [-1.9, 3.8, 13.75], [-3.8, 5.7, 16.22], [-3.8, 3.8, 17.37], [-1.9, 5.7, 17.37], [-1.9, 3.8, 18.52], [-3.8, 5.7, 20.99], [-3.8, 3.8, 22.14], [-1.9, 5.7, 22.14], [-1.9, 3.8, 23.29], [-3.81, 5.67, 25.82], [-3.81, 3.76, 26.97], [-1.92, 5.68, 26.96], [-1.89, 3.79, 28.04], [-0.0, 1.9, 6.54], [-0.01, 0.0, 7.7], [1.89, 1.9, 7.7], [-5.7, 3.8, 8.85], [-0.0, 1.9, 11.45], [0.0, 0.0, 12.6], [1.9, 1.9, 12.6], [-5.7, 3.8, 13.75], [-0.0, 1.9, 16.22], [0.0, 0.0, 17.37], [1.9, 1.9, 17.37], [-5.7, 3.8, 18.52], [-0.0, 1.9, 20.99], [0.0, 0.0, 22.14], [1.9, 1.9, 22.14], [-5.7, 3.8, 23.29], [0.03, 1.91, 25.82], [-3.79, 7.59, 26.97], [-5.69, 5.69, 26.99], [-5.73, 3.77, 28.13], [-3.8, 1.9, 6.54], [-0.01, 3.8, 7.7], [-1.9, 1.9, 7.7], [1.89, 3.8, 8.85], [-3.8, 1.9, 11.45], [-0.0, 3.8, 12.6], [-1.9, 1.9, 12.6], [1.9, 3.8, 13.75], [-3.8, 1.9, 16.22], [-0.0, 3.8, 17.37], [-1.9, 1.9, 17.37], [1.9, 3.8, 18.52], [-3.8, 1.9, 20.99], [-0.0, 3.8, 22.14], [-1.9, 1.9, 22.14], [1.9, 3.8, 23.29], [0.01, 5.69, 25.81], [0.02, 3.82, 26.97], [-1.87, 1.9, 26.95], [1.95, 3.81, 28.13], [2.21, 4.09, 41.46], [0.63, 4.42, 39.33], [2.21, 4.1, 37.12], [0.62, 4.42, 34.91], [2.21, 4.1, 32.69], [0.61, 4.43, 30.55], [0.31, 2.2, 41.46], [-1.27, 2.52, 39.33], [0.31, 2.2, 37.12], [-1.27, 2.52, 34.9], [0.31, 2.2, 32.68], [-1.28, 2.5, 30.51], [-6.01, 3.46, 41.46], [-3.8, 7.58, 39.33], [-6.02, 3.47, 37.12], [-3.81, 7.58, 34.9], [-6.02, 3.47, 32.69], [-3.8, 7.58, 30.49], [-0.95, 4.73, 41.46], [-2.54, 5.05, 39.33], [-0.96, 4.73, 37.12], [-2.54, 5.05, 34.9], [-0.96, 4.73, 32.7], [-2.53, 5.06, 30.52], [-4.12, 5.36, 41.46], [-5.7, 5.68, 39.33], [-4.12, 5.37, 37.12], [-5.7, 5.68, 34.9], [-4.13, 5.37, 32.68], [-5.7, 5.68, 30.48], [-2.85, 2.83, 41.46], [-4.44, 3.15, 39.33], [-2.86, 2.84, 37.12], [-4.44, 3.15, 34.91], [-2.85, 2.84, 32.7], [-4.42, 3.14, 30.55]], "relaxed_positions_A": [[-3.8, 5.7, 6.54], [-3.8, 3.8, 7.7], [-1.9, 5.7, 7.7], [-1.9, 3.8, 8.85], [-3.8, 5.7, 11.45], [-3.8, 3.8, 12.6], [-1.9, 5.7, 12.6], [-1.9, 3.8, 13.75], [-3.8, 5.7, 16.22], [-3.8, 3.8, 17.37], [-1.9, 5.7, 17.37], [-1.9, 3.8, 18.52], [-3.8, 5.7, 20.99], [-3.8, 3.8, 22.14], [-1.9, 5.7, 22.14], [-1.9, 3.8, 23.29], [-3.83, 5.67, 25.78], [-3.83, 3.75, 26.92], [-1.93, 5.65, 26.9], [-1.89, 3.79, 28.02], [-0.0, 1.9, 6.54], [-0.01, 0.0, 7.7], [1.89, 1.9, 7.7], [-5.7, 3.8, 8.85], [0.0, 1.9, 11.45], [0.0, 0.0, 12.6], [1.9, 1.9, 12.6], [-5.7, 3.8, 13.75], [0.0, 1.9, 16.22], [0.0, 0.0, 17.37], [1.9, 1.9, 17.37], [-5.7, 3.8, 18.52], [0.0, 1.9, 20.99], [0.0, 0.0, 22.14], [1.9, 1.9, 22.14], [-5.7, 3.8, 23.29], [0.05, 1.92, 25.78], [-3.79, 7.59, 26.95], [-5.69, 5.69, 26.97], [-5.73, 3.75, 28.11], [-3.8, 1.9, 6.54], [-0.01, 3.8, 7.7], [-1.9, 1.9, 7.7], [1.89, 3.8, 8.85], [-3.8, 1.9, 11.45], [0.0, 3.8, 12.6], [-1.9, 1.9, 12.6], [1.9, 3.8, 13.75], [-3.8, 1.9, 16.22], [0.0, 3.8, 17.37], [-1.9, 1.9, 17.37], [1.9, 3.8, 18.52], [-3.8, 1.9, 20.99], [0.0, 3.8, 22.14], [-1.9, 1.9, 22.14], [1.9, 3.8, 23.29], [0.01, 5.69, 25.76], [0.04, 3.83, 26.92], [-1.85, 1.93, 26.89], [1.95, 3.83, 28.12], [2.21, 4.09, 41.46], [0.63, 4.42, 39.34], [2.21, 4.1, 37.13], [0.63, 4.42, 34.91], [2.2, 4.1, 32.68], [0.6, 4.41, 30.54], [0.31, 2.2, 41.46], [-1.27, 2.52, 39.34], [0.31, 2.2, 37.13], [-1.27, 2.52, 34.9], [0.31, 2.2, 32.69], [-1.29, 2.5, 30.51], [-6.01, 3.46, 41.46], [-3.8, 7.58, 39.34], [-6.02, 3.47, 37.13], [-3.81, 7.58, 34.91], [-6.02, 3.48, 32.68], [-3.81, 7.58, 30.51], [-0.95, 4.73, 41.46], [-2.54, 5.05, 39.34], [-0.96, 4.73, 37.13], [-2.54, 5.05, 34.91], [-0.96, 4.74, 32.7], [-2.53, 5.07, 30.52], [-4.12, 5.36, 41.46], [-5.7, 5.68, 39.34], [-4.12, 5.37, 37.13], [-5.7, 5.68, 34.9], [-4.12, 5.38, 32.69], [-5.7, 5.68, 30.48], [-2.85, 2.83, 41.46], [-4.44, 3.15, 39.34], [-2.86, 2.84, 37.13], [-4.44, 3.15, 34.91], [-2.85, 2.83, 32.7], [-4.42, 3.16, 30.54]], "largest_force_eV_per_A": 0.025}, "notes_on_the_results": {"known_limit": "Against measurements of liquid metals on crystals with a gap, this method's works of separation did worse than predicting no change. They are those of ideal, clean faces, and can be many times the measured ones, above all on diamond, SiC and nitrides. ", "warnings": ["r²SCAN all but closes SnO's gap, so its edges are less sure.", "The Fermi level has reached r²SCAN's own conduction band, whose carriers hold it back, so the barriers are less sure. The edges are read just behind the relaxed atoms."]}, "run_times": ["structure search with the learned potential PET-MAD and D3 (96 atoms): 107 s on 16 vCPUs (Intel Xeon).", "r²SCAN+rVV10 potentials and edges of a bulk crystal in our DFT code (4 atoms): 7 s on 16 vCPUs (Intel Xeon).", "HSE06 band edges of a bulk crystal in our DFT code (4 atoms): 8 s on 16 vCPUs (AMD EPYC).", "r²SCAN+rVV10 relaxation of a slab in our DFT code, 3 runs (36 to 96 atoms): 39 to 320 s each on 16 vCPUs (Intel Xeon).", "r²SCAN+rVV10 single point of a slab in our DFT code, 3 runs (36 to 96 atoms): 54 to 251 s each on 16 vCPUs (Intel Xeon)."]}